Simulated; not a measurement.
{"title": "Diffusion of Sn through C49 TiSi₂, as an interstitial", "series": ["Guests in C49 TiSi₂, between the sites", "Sn in silicides, between the sites"], "method": "Plane-wave PAW DFT in our DFT code, in a neutral periodic cell of the ideal crystal, of fixed size, at 0 K, with no zero-point energy or spin–orbit coupling. The learned potential PET-OMat-S 1.0 proposed starting structures, and gives none of the values. r²SCAN relaxed them with quicker settings: a 2×2×2 k-mesh, a smearing of 0.2 eV, coarser grids, larger cores for a host's late metals, and plane waves that fade out around 390 eV. r²SCAN's energies are single points at those structures, on a 5×5×5 mesh (interpolated from a coarser one) with that cutoff at 390 eV and a search for lower electronic and magnetic states, and are extrapolated from a smearing of 0.1 eV to none. PBEsol, RPBE and optB86b-vdW gave single points on the coarse mesh, with spin only where r²SCAN has moments and with those structures stretched to each one's own lattice, and take r²SCAN's correction for the mesh.", "search": "The potential found 24 forms and tried 123 paths between them. r²SCAN then made 30 relaxations, screened the saddles that could matter by single points, and made 10 climbing-image elastic bands, from bent starts. No saddle's vibrations were calculated. The search lets the guest push out a host atom that stays near, but adds no other defect to the ideal crystal. This is diffusion through the perfect lattice, while in a real film grain boundaries are often much faster.", "definitions": "The migration barrier is the highest saddle of the lowest path found on which the guest can travel without end, over the defect's lowest form. The highest saddle over the guest's own element is the solution energy plus the barrier. The guest comes from white (β) Sn. A relaxation volume is by how much the defect would swell the crystal at a fixed shape (which the bulk modulus also assumes), and directions are on the conventional cell's three axes.", "known_errors": "Interstitials' barriers in compounds haven't been checked against measurements. In tests, a final mesh 1.6 times as dense moved 9 barriers by 0.01 eV on average (0.4% of their size, and 0.03 eV at most), and 21 vacancies' formation energies by 0.03 eV on average (1.4% of their size, and 0.13 eV at most). Cells of twice the size moved 14 barriers by 0.09 eV on average (3.0% of their size, and 0.39 eV at most), and 12 vacancies' formation energies by 0.07 eV on average (2.3% of their size, and 0.29 eV at most). VASP in our DFT code's place moved 7 barriers by 0.01 eV on average (0.3% of their size, and 0.02 eV at most), and 4 vacancies' formation energies by 0.01 eV on average (0.3% of their size, and 0.02 eV at most). The search can miss a lower path or form. Of 53 routes that a test searched again, twice as hard and with other potentials, 4 ended with a saddle or a resting form over 0.1 eV lower, and 2 with one that much higher, by up to 23% of the barrier. ", "host": {"name": "C49 TiSi₂", "structure": "ZrSi₂ type (C49)", "space_group": "Cmcm (63)", "r²SCAN lattice constants, Å": [3.527, 13.514, 3.565], "r²SCAN bulk modulus, GPa": 139, "supercell": "120 sites, at least 13.2 Å from their images", "formation energy, eV per atom": {"r²SCAN": -0.55, "PBEsol": -0.67, "RPBE": -0.52, "optB86b-vdW": -0.57}, "r²SCAN mean Bader charges, e": {"Ti": 1.25, "Si": -0.62}, "r²SCAN chemical potentials, in eV from the pure elements'": {"Ti-rich (where Si vacancies cost nothing)": {"Ti": -0.25, "Si": -0.71}, "Si-rich": {"Ti": -1.66, "Si": 0.0}}}, "values": {"migration barrier, eV": {"r²SCAN": 2.15, "PBEsol": 2.24, "RPBE": 2.02, "optB86b-vdW": 2.14}, "solution energy, eV": {"r²SCAN": 5.93, "PBEsol": 5.87, "RPBE": 5.64, "optB86b-vdW": 5.76}, "highest saddle over the guest's own element, eV": {"r²SCAN": 8.08, "PBEsol": 8.11, "RPBE": 7.66, "optB86b-vdW": 7.9}, "directions": "That barrier is for travel along [0 0 1] or any equivalent.", "migration barrier within the (0 1 0) plane or any equivalent, eV": {"r²SCAN": 2.18, "PBEsol": 2.3, "RPBE": 2.02, "optB86b-vdW": 2.19}, "migration barrier in all three dimensions, eV": {"r²SCAN": 3.22, "PBEsol": 3.2, "RPBE": 2.97, "optB86b-vdW": 3.06}, "agreement": "r²SCAN, PBEsol, RPBE and optB86b-vdW put the migration barrier from 2.02 to 2.24 eV, a spread of 10% of r²SCAN's value."}, "rates": {"about": "Each is log₁₀ of a rate in s⁻¹, as ν exp(−E/kT) with that functional's energy. ν is 2.5 THz, the frequency in a sine-shaped well of the limiting hop's r²SCAN height, length and mass. That leaves out the entropy and the number of equivalent hops, which can add two or more decades, and an error of 0.1 eV is 0.75 decades at 400 °C.", "one interstitial's passages over the highest saddle": {"100 °C": {"r²SCAN": -16.7, "PBEsol": -17.9, "RPBE": -14.9, "optB86b-vdW": -16.5}, "400 °C": {"r²SCAN": -3.7, "PBEsol": -4.4, "RPBE": -2.7, "optB86b-vdW": -3.6}, "800 °C": {"r²SCAN": 2.3, "PBEsol": 1.9, "RPBE": 2.9, "optB86b-vdW": 2.3}}}, "the lowest form, in r²SCAN": {"form": "The guest is on a site of Si, 0.07 Å from its centre. An atom of Si (3.9 Å from the guest) lies off the sites, 2.22 Å from an atom of Si.", "guest's nearest atoms' distances, Å": {"Si": [2.57, 2.69, 3.09, 3.16, 3.16, 3.2], "Ti": [2.67, 2.67, 2.7, 2.7, 2.89, 2.89]}, "guest's moment, μB": 0.0, "relaxation volume, Å³": 30.4, "atoms around the guest (x y z from it, Å)": "Si 0.00 -1.72 -1.91; Ti -1.81 0.68 1.84; Ti 1.81 0.68 1.84; Si 0.00 -2.09 1.70; Ti -1.81 0.61 -1.91; Ti 1.81 0.61 -1.91; Ti -1.78 -2.27 -0.08; Ti 1.78 -2.27 -0.08; Si 0.00 2.71 1.47; Si -1.82 2.59 -0.11; Si 1.82 2.59 -0.11; Si 0.00 2.58 -1.88; Si 0.00 -0.49 3.41"}, "the highest saddle, in r²SCAN": {"on a hop in which": "the guest moves 1.96 Å, an atom of Si moves 1.57 Å and an atom of Si moves 1.56 Å", "guest's nearest atoms' distances, Å": {"Si": [2.49, 2.49, 2.74, 2.74], "Ti": [2.6, 2.6, 2.6, 2.6]}, "guest's Bader charge, e": -0.36, "guest's Bader volume, Å³": 19.2, "guest's moment, μB": 0.0, "relaxation volume, Å³": 34.9, "atoms around the guest (x y z from it, Å)": "Si 0.00 -2.32 0.91; Si 0.00 2.32 -0.91; Ti -1.85 1.57 0.93; Ti -1.85 -1.57 -0.94; Ti 1.85 1.57 0.93; Ti 1.85 -1.58 -0.94; Si 0.00 0.73 2.64; Si 0.00 -0.73 -2.64; Ti -1.74 -1.45 2.64; Ti 1.74 -1.45 2.64; Ti -1.74 1.45 -2.64; Ti 1.74 1.45 -2.64"}, "path": {"about": "Energies here are r²SCAN's with the quicker settings, over form A, which is the lowest with the final ones. These hops can be repeated without end, and each round advances the guest by 1.78 Å along [0 0 1] on average.", "forms": {"A": {"energy, eV": 0.0, "form": "The guest is on a site of Si, 0.07 Å from its centre. An atom of Si (3.9 Å from the guest) lies off the sites, 2.22 Å from an atom of Si."}, "B": {"energy, eV": 1.4, "form": "The guest is on a site of Si, 0.38 Å from its centre. An atom of Si (2.4 Å from the guest) lies off the sites, 2.23 Å from an atom of Si."}}, "hops": [{"from": "B", "to": "B", "in which": "the guest moves 1.96 Å, an atom of Si moves 1.57 Å and an atom of Si moves 1.56 Å", "top, eV": 2.14}]}, "run_times": ["r²SCAN relaxation of the perfect supercell, in our DFT code (120 atoms): 64 s on 16 vCPUs (AMD EPYC).", "r²SCAN single points at the full cutoff, on the fine mesh with a search for lower electronic states, and on the coarse mesh, in our DFT code, 6 runs (120 to 121 atoms): 25 to 31 s each on one H100.", "single points in PBEsol, RPBE, optB86b-vdW, in our DFT code, 2 runs (120 to 121 atoms): 12 to 52 s each on one H100.", "relaxations of a reference crystal or molecule in each functional, in our DFT code, 8 runs (2 to 8 atoms): 5 to 69 s each on 8 vCPUs (AMD EPYC).", "a search for forms and paths with the learned potential PET-OMat-S 1.0, which only proposes structures, 2 runs (121 atoms): 1,300 to 1,420 s each on 8 vCPUs (AMD EPYC, Intel Xeon).", "a stretch of the search for the lowest path, which is many r²SCAN relaxations and elastic bands, in our DFT code (121 atoms): 407 s on one H100."]}